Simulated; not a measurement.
{"series": "S replaced by 2 O, on a monolayer of MoS₂", "what_changes": "the coverage", "about": "These values are gathered from the members' own records, and the series may have further members that aren't given here. A pair of members is compared in the methods that have both. The methods disagree on it if two put it in opposite orders, each by more than any stated margin, and it's otherwise too close to tell if one is within that margin. Signs are counted likewise. A percentage is null where the mean size is within the margin. Agreement between methods doesn't show that they're right.", "quantities": [{"quantity": "the mean energy of S(surface) + 2 H₂O(g) → 2 O(surface) + H₂S(g) + H₂(g), in eV", "methods_and_checks": ["r²SCAN+rVV10, on the lowest structures that a search on learned potentials and DFT's relaxations found. A mean or a change counts from the starting surface. RPBE, rev-vdW-DF2 and HSE06 are single points on the r²SCAN+rVV10 structures and lattice, and of those only rev-vdW-DF2 has dispersion. The cell keeps the untreated lattice, so a modified layer can be strained. Energies have no zero-point, thermal or spin–orbit terms, and none is a barrier. These values haven't been checked against measurements."], "members": [{"member": "0.7 per nm², or 1/16 for each (1×1) cell of the unreconstructed face", "note": "The added atoms lie on the surface, and break none of its back bonds.", "r²SCAN+rVV10": 3.04, "RPBE": 3.0, "rev-vdW-DF2": 2.98, "HSE06": 3.67}, {"member": "2.9 per nm², or 1/4 for each (1×1) cell of the unreconstructed face", "note": "Back bonds broken in the cell, besides those of the atoms that were exchanged: 6. Added atoms that lie beneath a neighbour: 4. Atoms other than H, N, O, S and halogens that lie over 1.2 Å from the starting places that they best match: 1 Mo (up to 2.6 Å; 1 lifted by over 1.5 Å, and at most 2.2). Its own record lists a doubt.", "r²SCAN+rVV10": 3.0, "RPBE": 3.02, "rev-vdW-DF2": 2.99, "HSE06": 3.64}, {"member": "5.7 per nm², or 1/2 for each (1×1) cell of the unreconstructed face", "note": "Back bonds broken in the cell, besides those of the atoms that were exchanged: 6. Added atoms that lie beneath a neighbour: 4.", "r²SCAN+rVV10": 2.48, "RPBE": 2.59, "rev-vdW-DF2": 2.48, "HSE06": 3.08}, {"member": "8.6 per nm², or 3/4 for each (1×1) cell of the unreconstructed face", "note": "Back bonds broken in the cell, besides those of the atoms that were exchanged: 6. Added atoms that lie beneath a neighbour: 3.", "r²SCAN+rVV10": 2.42, "RPBE": 2.65, "rev-vdW-DF2": 2.41, "HSE06": 3.08}, {"member": "11.5 per nm², or 1 for each (1×1) cell of the unreconstructed face", "note": "Back bonds broken in the cell, besides those of the atoms that were exchanged: 24. Added atoms that lie beneath a neighbour: 12. Atoms other than H, N, O, S and halogens that lie over 1.2 Å from the starting places that they best match: 8 Mo (up to 3.7 Å; 8 lifted by over 1.5 Å, and at most 2.8). With so many moved, another matching of the atoms could give far fewer broken and new bonds.", "r²SCAN+rVV10": 2.2, "RPBE": 2.11, "rev-vdW-DF2": 2.15, "HSE06": 2.86}], "agreement": {"margin": 0.03, "all methods": {"on_each_member's_sign": {"agree": 5, "disagree": 0}, "on_each_pair's_order": {"agree": 8, "disagree": 1, "too_close_to_tell": 1}}, "RPBE against r²SCAN+rVV10": {"on_each_member's_sign": {"agree": 5, "disagree": 0}, "on_each_pair's_order": {"agree": 8, "disagree": 1, "too_close_to_tell": 1}, "mean_difference": 0.046, "mean_absolute_difference_as_percent_of_the_mean_size": 3.7, "mean_absolute_difference_in_changes_between_members_as_percent_of_their_mean_size": 35.0}, "rev-vdW-DF2 against r²SCAN+rVV10": {"on_each_member's_sign": {"agree": 5, "disagree": 0}, "on_each_pair's_order": {"agree": 9, "disagree": 0, "too_close_to_tell": 1}, "mean_difference": -0.026, "mean_absolute_difference_as_percent_of_the_mean_size": 1.0, "mean_absolute_difference_in_changes_between_members_as_percent_of_their_mean_size": 7.1}, "HSE06 against r²SCAN+rVV10": {"on_each_member's_sign": {"agree": 5, "disagree": 0}, "on_each_pair's_order": {"agree": 8, "disagree": 0, "too_close_to_tell": 2}, "mean_difference": 0.638, "mean_absolute_difference_as_percent_of_the_mean_size": 24.3, "mean_absolute_difference_in_changes_between_members_as_percent_of_their_mean_size": 6.6}}}, {"quantity": "the rise of the vacuum level over the slab's inside, in eV", "methods_and_checks": [{"for": ["0.7 per nm², or 1/16 for each (1×1) cell of the unreconstructed face"], "about": "r²SCAN+rVV10, on the lowest structures that a search on learned potentials and DFT's relaxations found. A mean or a change counts from the starting surface. RPBE, rev-vdW-DF2 and HSE06 are single points on the r²SCAN+rVV10 structures and lattice, and of those only rev-vdW-DF2 has dispersion. The cell keeps the untreated lattice, so a modified layer can be strained. Energies have no zero-point, thermal or spin–orbit terms, and none is a barrier. These values haven't been checked against measurements."}, {"for": ["2.9 per nm², or 1/4 for each (1×1) cell of the unreconstructed face", "5.7 per nm², or 1/2 for each (1×1) cell of the unreconstructed face", "8.6 per nm², or 3/4 for each (1×1) cell of the unreconstructed face", "11.5 per nm², or 1 for each (1×1) cell of the unreconstructed face"], "about": "r²SCAN+rVV10, on the lowest structures that a search on learned potentials and DFT's relaxations found. A mean or a change counts from the starting surface. RPBE, rev-vdW-DF2 and HSE06 are single points on the r²SCAN+rVV10 structures and lattice, and of those only rev-vdW-DF2 has dispersion. The cell keeps the untreated lattice, so a modified layer can be strained. Energies have no zero-point, thermal or spin–orbit terms, and none is a barrier. These values haven't been checked against measurements. A rebuilt layer's shift of levels depends on the structure that its search ended in, which all the methods share. In 76 such layers a second search moved it by a mean 22% (0.24 eV) in r²SCAN+rVV10, and by up to 2 eV, with a change of sign. It moved 78 plain overlayers' shifts by a mean 4%, and seven of those by 0.05 to 0.5 eV."}], "members": [{"member": "0.7 per nm², or 1/16 for each (1×1) cell of the unreconstructed face", "r²SCAN+rVV10": 0.35, "RPBE": 0.34, "rev-vdW-DF2": 0.34, "HSE06": 0.38}, {"member": "2.9 per nm², or 1/4 for each (1×1) cell of the unreconstructed face", "note": "Its own record lists a doubt.", "r²SCAN+rVV10": 0.3, "RPBE": 0.27, "rev-vdW-DF2": 0.28, "HSE06": 0.39}, {"member": "5.7 per nm², or 1/2 for each (1×1) cell of the unreconstructed face", "r²SCAN+rVV10": 1.76, "RPBE": 1.68, "rev-vdW-DF2": 1.69, "HSE06": 1.94}, {"member": "8.6 per nm², or 3/4 for each (1×1) cell of the unreconstructed face", "r²SCAN+rVV10": 1.61, "RPBE": 1.52, "rev-vdW-DF2": 1.57, "HSE06": 1.81}, {"member": "11.5 per nm², or 1 for each (1×1) cell of the unreconstructed face", "r²SCAN+rVV10": 0.56, "RPBE": 0.52, "rev-vdW-DF2": 0.6, "HSE06": 0.65}], "agreement": {"margin": 0.03, "all methods": {"on_each_member's_sign": {"agree": 5, "disagree": 0}, "on_each_pair's_order": {"agree": 9, "disagree": 0, "too_close_to_tell": 1}}, "RPBE against r²SCAN+rVV10": {"on_each_member's_sign": {"agree": 5, "disagree": 0}, "on_each_pair's_order": {"agree": 10, "disagree": 0}, "mean_difference": -0.05, "mean_absolute_difference_as_percent_of_the_mean_size": 5.5, "mean_absolute_difference_in_changes_between_members_as_percent_of_their_mean_size": 5.0}, "rev-vdW-DF2 against r²SCAN+rVV10": {"on_each_member's_sign": {"agree": 5, "disagree": 0}, "on_each_pair's_order": {"agree": 10, "disagree": 0}, "mean_difference": -0.02, "mean_absolute_difference_as_percent_of_the_mean_size": 3.9, "mean_absolute_difference_in_changes_between_members_as_percent_of_their_mean_size": 6.0}, "HSE06 against r²SCAN+rVV10": {"on_each_member's_sign": {"agree": 5, "disagree": 0}, "on_each_pair's_order": {"agree": 9, "disagree": 0, "too_close_to_tell": 1}, "mean_difference": 0.118, "mean_absolute_difference_as_percent_of_the_mean_size": 12.9, "mean_absolute_difference_in_changes_between_members_as_percent_of_their_mean_size": 10.3}}}, {"quantity": "the energy to take off SO(g), in eV", "methods_and_checks": ["r²SCAN+rVV10. Each value is one local removal from the lowest structure that a search found, with ligands from within 5 Å. What stays behind was only relaxed, so a value is an upper bound, and can jump by several eV between members with the atom that was within reach and how well its hole heals. All the methods share those structures, so their agreement doesn't make such a jump a trend in etching. None has been checked against a measurement. RPBE, rev-vdW-DF2 and HSE06 are single points on the r²SCAN+rVV10 structures and lattice, and of those only rev-vdW-DF2 has dispersion. The cell keeps the untreated lattice, so a modified layer can be strained. Energies have no zero-point, thermal or spin–orbit terms, and none is a barrier."], "members": [{"member": "0.7 per nm², or 1/16 for each (1×1) cell of the unreconstructed face", "note": "Bonds cut: 3 Mo–S. It had 1 of its 1 ligand already.", "r²SCAN+rVV10": 3.76, "RPBE": 2.67, "rev-vdW-DF2": 3.67, "HSE06": 3.49}, {"member": "2.9 per nm², or 1/4 for each (1×1) cell of the unreconstructed face", "note": "Bonds cut: 2 O–S. It had 1 of its 1 ligand already. Its own record lists a doubt.", "r²SCAN+rVV10": 1.46, "RPBE": 0.17, "rev-vdW-DF2": 1.15, "HSE06": 1.55}], "agreement": {"margin": 0.03, "all methods": {"on_each_member's_sign": {"agree": 2, "disagree": 0}, "on_each_pair's_order": {"agree": 1, "disagree": 0}}, "RPBE against r²SCAN+rVV10": {"on_each_member's_sign": {"agree": 2, "disagree": 0}, "on_each_pair's_order": {"agree": 1, "disagree": 0}, "mean_difference": -1.19, "mean_absolute_difference_as_percent_of_the_mean_size": 45.6, "mean_absolute_difference_in_changes_between_members_as_percent_of_their_mean_size": 8.7}, "rev-vdW-DF2 against r²SCAN+rVV10": {"on_each_member's_sign": {"agree": 2, "disagree": 0}, "on_each_pair's_order": {"agree": 1, "disagree": 0}, "mean_difference": -0.2, "mean_absolute_difference_as_percent_of_the_mean_size": 7.7, "mean_absolute_difference_in_changes_between_members_as_percent_of_their_mean_size": 9.6}, "HSE06 against r²SCAN+rVV10": {"on_each_member's_sign": {"agree": 2, "disagree": 0}, "on_each_pair's_order": {"agree": 1, "disagree": 0}, "mean_difference": -0.09, "mean_absolute_difference_as_percent_of_the_mean_size": 6.9, "mean_absolute_difference_in_changes_between_members_as_percent_of_their_mean_size": 15.7}}}, {"quantity": "the energy to take off SO₂(g), in eV", "methods_and_checks": ["r²SCAN+rVV10. Each value is one local removal from the lowest structure that a search found, with ligands from within 5 Å. What stays behind was only relaxed, so a value is an upper bound, and can jump by several eV between members with the atom that was within reach and how well its hole heals. All the methods share those structures, so their agreement doesn't make such a jump a trend in etching. None has been checked against a measurement. RPBE, rev-vdW-DF2 and HSE06 are single points on the r²SCAN+rVV10 structures and lattice, and of those only rev-vdW-DF2 has dispersion. The cell keeps the untreated lattice, so a modified layer can be strained. Energies have no zero-point, thermal or spin–orbit terms, and none is a barrier."], "members": [{"member": "0.7 per nm², or 1/16 for each (1×1) cell of the unreconstructed face", "note": "Bonds cut: 3 Mo–S, 3 Mo–O and 1 O–S. It had none of its 2 ligands, and took 2 from other atoms.", "r²SCAN+rVV10": 5.14, "RPBE": 3.44, "rev-vdW-DF2": 4.82, "HSE06": 4.54}, {"member": "2.9 per nm², or 1/4 for each (1×1) cell of the unreconstructed face", "note": "Bonds cut: 2 O–S and 1 Mo–O. It had 2 of its 2 ligands, but by the net change it left 1 of those behind, and took 1 from other atoms. Its own record lists a doubt.", "r²SCAN+rVV10": 0.17, "RPBE": -1.11, "rev-vdW-DF2": -0.27, "HSE06": 0.09}, {"member": "5.7 per nm², or 1/2 for each (1×1) cell of the unreconstructed face", "note": "Bonds cut: 2 O–S. It had 2 of its 2 ligands already.", "r²SCAN+rVV10": 1.87, "RPBE": 0.41, "rev-vdW-DF2": 1.29, "HSE06": 1.88}, {"member": "8.6 per nm², or 3/4 for each (1×1) cell of the unreconstructed face", "note": "Bonds cut: 2 O–S. It had 2 of its 2 ligands already.", "r²SCAN+rVV10": 0.48, "RPBE": -0.84, "rev-vdW-DF2": 0.16, "HSE06": 0.32}], "agreement": {"margin": 0.03, "all methods": {"on_each_member's_sign": {"agree": 2, "disagree": 2}, "on_each_pair's_order": {"agree": 6, "disagree": 0}}, "RPBE against r²SCAN+rVV10": {"on_each_member's_sign": {"agree": 2, "disagree": 2}, "on_each_pair's_order": {"agree": 6, "disagree": 0}, "mean_difference": -1.44, "mean_absolute_difference_as_percent_of_the_mean_size": 75.2, "mean_absolute_difference_in_changes_between_members_as_percent_of_their_mean_size": 8.6}, "rev-vdW-DF2 against r²SCAN+rVV10": {"on_each_member's_sign": {"agree": 3, "disagree": 1}, "on_each_pair's_order": {"agree": 6, "disagree": 0}, "mean_difference": -0.415, "mean_absolute_difference_as_percent_of_the_mean_size": 21.7, "mean_absolute_difference_in_changes_between_members_as_percent_of_their_mean_size": 5.5}, "HSE06 against r²SCAN+rVV10": {"on_each_member's_sign": {"agree": 4, "disagree": 0}, "on_each_pair's_order": {"agree": 6, "disagree": 0}, "mean_difference": -0.207, "mean_absolute_difference_as_percent_of_the_mean_size": 11.1, "mean_absolute_difference_in_changes_between_members_as_percent_of_their_mean_size": 11.7}}}, {"quantity": "the energy to take off MoO₃(g), in eV", "methods_and_checks": ["r²SCAN+rVV10. Each value is one local removal from the lowest structure that a search found, with ligands from within 5 Å. What stays behind was only relaxed, so a value is an upper bound, and can jump by several eV between members with the atom that was within reach and how well its hole heals. All the methods share those structures, so their agreement doesn't make such a jump a trend in etching. None has been checked against a measurement. RPBE, rev-vdW-DF2 and HSE06 are single points on the r²SCAN+rVV10 structures and lattice, and of those only rev-vdW-DF2 has dispersion. The cell keeps the untreated lattice, so a modified layer can be strained. Energies have no zero-point, thermal or spin–orbit terms, and none is a barrier."], "members": [{"member": "2.9 per nm², or 1/4 for each (1×1) cell of the unreconstructed face", "note": "Bonds cut: 4 Mo–O and 1 O–S. It had 3 of its 3 ligands already. With the rest in its lowest known form it would be 5.42 eV in r²SCAN+rVV10, by a run with a doubt. Its own record lists a doubt.", "r²SCAN+rVV10": 5.64, "RPBE": 3.21, "rev-vdW-DF2": 4.94, "HSE06": 5.03}, {"member": "5.7 per nm², or 1/2 for each (1×1) cell of the unreconstructed face", "note": "Bonds cut: 4 Mo–S, 4 Mo–O and 2 O–S. It had 2 of its 3 ligands, but by the net change it left 1 of those behind, and took 2 from other atoms.", "r²SCAN+rVV10": 6.53, "RPBE": 3.87, "rev-vdW-DF2": 5.7, "HSE06": 6.38}, {"member": "8.6 per nm², or 3/4 for each (1×1) cell of the unreconstructed face", "note": "Bonds cut: 6 Mo–O, 1 O–S and 3 Mo–S. It had 3 of its 3 ligands, but by the net change it left 1 of those behind, and took 1 from other atoms.", "r²SCAN+rVV10": 5.01, "RPBE": 2.4, "rev-vdW-DF2": 4.54, "HSE06": 4.11}, {"member": "11.5 per nm², or 1 for each (1×1) cell of the unreconstructed face", "note": "Bonds cut: 3 Mo–O. It had 3 of its 3 ligands already.", "r²SCAN+rVV10": 6.06, "RPBE": 3.77, "rev-vdW-DF2": 5.53, "HSE06": 4.94}], "agreement": {"margin": 0.03, "all methods": {"on_each_member's_sign": {"agree": 4, "disagree": 0}, "on_each_pair's_order": {"agree": 5, "disagree": 1}}, "RPBE against r²SCAN+rVV10": {"on_each_member's_sign": {"agree": 4, "disagree": 0}, "on_each_pair's_order": {"agree": 6, "disagree": 0}, "mean_difference": -2.5, "mean_absolute_difference_as_percent_of_the_mean_size": 43.0, "mean_absolute_difference_in_changes_between_members_as_percent_of_their_mean_size": 25.9}, "rev-vdW-DF2 against r²SCAN+rVV10": {"on_each_member's_sign": {"agree": 4, "disagree": 0}, "on_each_pair's_order": {"agree": 6, "disagree": 0}, "mean_difference": -0.632, "mean_absolute_difference_as_percent_of_the_mean_size": 10.9, "mean_absolute_difference_in_changes_between_members_as_percent_of_their_mean_size": 25.1}, "HSE06 against r²SCAN+rVV10": {"on_each_member's_sign": {"agree": 4, "disagree": 0}, "on_each_pair's_order": {"agree": 5, "disagree": 1}, "mean_difference": -0.695, "mean_absolute_difference_as_percent_of_the_mean_size": 12.0, "mean_absolute_difference_in_changes_between_members_as_percent_of_their_mean_size": 64.3}}}]}